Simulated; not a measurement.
{"series": "Pairs of N on a site of O with a defect on a site of O in bixbyite Y2O3, at the charge +1", "what_changes": "the partner", "about": "These values are gathered from the members' own records, and the series may have further members that aren't given here. A pair of members is compared in the methods that have both. The methods disagree on it if two put it in opposite orders, each by more than any stated margin, and it's otherwise too close to tell if one is within that margin. Signs are counted likewise. A percentage is null where the mean size is within the margin. Agreement between methods doesn't show that they're right.", "quantities": [{"quantity": "the relaxation volume with the Fermi level tied to the conduction band's edge, in Å³", "methods_and_checks": ["Plane-wave PAW DFT, from supercells' stresses, with each method on its own lattice. Against measurements, and as a share of their mean size, HSE06 missed the volumes of 12 dopants in Si, Ge, GaAs and diamond by 20% on average, the pressure shifts of 16 levels in Si, Ge, GaAs and InP by 19%, and the traceless dipoles of 6 defects in Si and diamond by 26%, with every clear sign right. Most of those levels' shifts are largely the band's own. No other host was checked, and so no oxide or nitride."], "members": [{"member": "F on a site of O", "HSE06": 8.8, "DD-r²SCAN": 8.6, "r²SCAN": 8.3}, {"member": "a vacancy of O", "HSE06": 9.0, "DD-r²SCAN": 8.8, "r²SCAN": 8.6}], "agreement": {"margin": 0.7, "all methods": {"on_each_member's_sign": {"agree": 2, "disagree": 0}, "on_each_pair's_order": {"agree": 0, "disagree": 0, "too_close_to_tell": 1}}, "DD-r²SCAN against HSE06": {"on_each_member's_sign": {"agree": 2, "disagree": 0}, "on_each_pair's_order": {"agree": 0, "disagree": 0, "too_close_to_tell": 1}, "mean_difference": -0.2, "mean_absolute_difference_as_percent_of_the_mean_size": 2.2, "mean_absolute_difference_in_changes_between_members_as_percent_of_their_mean_size": null}, "r²SCAN against HSE06": {"on_each_member's_sign": {"agree": 2, "disagree": 0}, "on_each_pair's_order": {"agree": 0, "disagree": 0, "too_close_to_tell": 1}, "mean_difference": -0.45, "mean_absolute_difference_as_percent_of_the_mean_size": 5.1, "mean_absolute_difference_in_changes_between_members_as_percent_of_their_mean_size": null}}}]}